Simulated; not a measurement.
{"formula": "NiV2Se5", "space_group": "Cmcm", "property": "orbital make-up of the electronic states", "method": {"name": "r²SCAN+rVV10, with Löwdin's projections of the states", "program": "our DFT code", "known_error": "In our tests on 61 crystals, our DFT code and VASP agreed within 0.05 eV on a centre and 1 point on a share nine times in ten, but another choice of orbitals often changes a share by 10 to 60% of itself, and typically moves a centre by 0.1 eV, or by 0.3 for an early metal's d and 0.7 for a metal's p."}, "notes": ["Our DFT code projects the states on free atoms' orbitals, made orthogonal by Löwdin's method, and our own script averages over energy, so counts and shares are approximate.", "A shell's centre is the mean energy of the middle 80% of its filled states, over all its element's atoms, and its marks are the means around their 10% and 90% points. Its count includes its share of the bonds, so a formally empty shell has one too.", "Energies are from the Fermi level, and states are counted down to −12 eV, or −17 for V 3d and Se 4p. A shell may have gaps between its marks, so its centre is a mean and needn't be a level. Weight in a distant band can pull a mark far out, and the centre too.", "Densities of states are of both spins, and are converged to about 5%, except beside narrow peaks and in dips. Those at the Fermi level are averaged over about 0.1 eV, so beside a steep edge they take in its tail.", "The rest of the states lies in shells that aren't named, such as most elements' outer s, or in no orbital, as between the atoms. Most metals' empty p shells aren't projected on, so their neighbours' counts and shares take in part of that weight.", "These states are calculated without spin–orbit coupling, which would split Se 4p.", "The remaining notes are on the crystal's structure and ground state.", "Without a U, r²SCAN+rVV10 can turn an insulating sulfide or selenide with moments into a metal, as r²SCAN did GaV₄S₈ in our tests, though most such metals had no gap in HSE06 either.", "r²SCAN+rVV10 can give a metal moments that are too large, or that the real one lacks, and can choose the wrong order."], "values": {"filled_shells": {"Ni 3d": {"electrons_per_atom": 8.7, "centre_eV": -2.45, "lower_mark_eV": -4.4, "upper_mark_eV": -0.9}, "V 3d": {"electrons_per_atom": 3.8, "centre_eV": -2.44, "lower_mark_eV": -5.8, "upper_mark_eV": -0.6}, "Se 4p": {"electrons_per_atom": 4.4, "centre_eV": -3.36, "lower_mark_eV": -5.4, "upper_mark_eV": -1.1}}, "states_at_the_fermi_level_per_eV_per_atom": 0.22, "mean_states_per_eV_per_atom_in_ranges_from_the_fermi_level": {"−1.5 to 0 eV": 0.71, "−0.3 to 0 eV": 0.23, "0 to 0.3 eV": 0.63, "0 to 1.5 eV": 0.75}, "shares_at_the_fermi_level_percent": {"V 3d": 50, "Se 4p": 36, "Ni 3d": 12, "the rest": 3}, "states_at_the_fermi_level_per_eV_per_atom_of_its_element": {"Ni 3d": 0.21, "V 3d": 0.45, "Se 4p": 0.13}}, "structure": {"cell": {"a": 3.337, "b": 12.691, "c": 15.289}, "sites": [["Ni", "4c", 0, 0.199, 0.25], ["V", "8f", 0, 0.2792, 0.6101], ["Se", "4c", 0, 0.8239, 0.25], ["Se", "8f", 0, 0.083, 0.1362], ["Se", "8f", 0, 0.349, 0.0468]], "relaxed_in": "r²SCAN+rVV10", "starting_structure": "a guess, made by putting other elements into another crystal's structure, and relaxing or resizing it with learned potentials"}, "ground_state": {"method": "r²SCAN+rVV10", "program": "our DFT code", "energy_above_hull_meV_per_atom": 72, "magnetic_order": "antiferromagnetic"}, "notes_on_the_results": {"notes": ["Within 1.5 eV of the Fermi level the density of states, per eV and atom and averaged over about 0.1 eV, is highest (1.13) at −1.10 eV. Within 1.5 eV of the Fermi level it is lowest (0.18) at −0.10 eV."]}, "run_times": {"this_property": ["Our DFT code, r²SCAN+rVV10 single point with density of states (16 atoms, 363 k-points, 2,000-point k-mesh for the density of states, spin-polarised): 4.2 min on 16 vCPUs (AMD EPYC)."]}}